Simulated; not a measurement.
{"formula": "LaPdAuGe2", "space_group": "P4/nmm", "property": "plasma frequency and Fermi velocity", "method": {"name": "r²SCAN", "program": "The DFT code and BoltzTraP2 26.3.1", "known_error": "In our tests on 28 metals, its plasma frequencies missed the measured ones by 13% in the median and were mostly too high, most of all in the magnets Fe and FeSn, at 1.7 and 2.6 times the measured."}, "notes": ["BoltzTraP2 interpolated the bands from 660 irreducible k-points. The sums over the Fermi surface are at 300 K, without spin–orbit coupling. The plasma frequency is Drude's, unscreened. All electrons are taken to have one mean free path λ, which isn't calculated. Correlations that make electrons heavier are left out."], "structure": {"origin_choice": 2, "cell": {"a": 4.427, "c": 10.278}, "sites": [["La", "2c", 0.25, 0.25, 0.2546], ["Pd", "2c", 0.25, 0.25, 0.6179], ["Au", "2a", 0.75, 0.25, 0], ["Ge", "2b", 0.75, 0.25, 0.5], ["Ge", "2c", 0.25, 0.25, 0.8573]], "relaxed_in": "r²SCAN", "starting_structure": "a guess, made by putting other elements into another crystal's structure, and relaxing or resizing it with learned potentials"}, "values": {"plasma_frequency_eV": 4.97, "rms_fermi_velocity_1e5_m_per_s": 7.23, "resistivity_times_mean_free_path_1e-16_ohm_m2": 15.0, "lowest_plasma_frequency_eV": 3.99, "highest_plasma_frequency_eV": 5.4, "resistivity_times_mean_free_path_along_best_axis_1e-16_ohm_m2": 12.9, "resistivity_times_mean_free_path_along_worst_axis_1e-16_ohm_m2": 22.3}, "ground_state": {"method": "r²SCAN", "program": "dft", "energy_above_hull_meV_per_atom": 0, "magnetic_order": "none"}, "notes_on_the_results": {"notes": ["The plasma frequency is 5.40 eV in the ab plane and 3.99 along c, with a root mean square of 4.97. On their own k-mesh, these sums have 0.36 states per eV and atom at the Fermi level.", "The resistivity times λ is 12.9 × 10⁻¹⁶ Ω m² in the ab plane and 22.3 along c, with a harmonic mean of 15.0."]}, "run_times": {"this_property": ["r²SCAN single point with band energies (10 atoms, 256 k-points, bands at 50 k-points): 18 s on 4 vCPUs (AMD EPYC).", "r²SCAN single point with band energies, 6 runs (10 atoms, 256 k-points): from 12 s (bands at 115 k-points) to 26 s (bands at 660 k-points) on 16 vCPUs (AMD EPYC), summing to 2.0 min.", "BoltzTraP2, band interpolation and Boltzmann transport, 4 runs (10 atoms, 5 bands): from 8 s (50 irreducible k-points) to 13 s (252 irreducible k-points) on 4 vCPUs (AMD EPYC), summing to 40 s.", "Together these used 37 vCPU-minutes."]}}